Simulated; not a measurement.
{"formula": "YAlTiO5", "space_group": "Pbam", "property": "orbital make-up of the electronic states", "method": {"name": "r²SCAN, with Löwdin's projections of the states", "program": "our DFT code", "known_error": "In our tests on 61 crystals, our DFT code and VASP agreed within 0.05 eV on a centre and 1 point on a share nine times in ten, but another choice of orbitals often changes a share by 10 to 60% of itself, and typically moves a centre by 0.1 eV, or by 0.3 for an early metal's d and 0.7 for a metal's p."}, "notes": ["Our DFT code projects the states on free atoms' orbitals, made orthogonal by Löwdin's method, and our own script averages over energy, so counts and shares are approximate.", "A shell's centre is the mean energy of the middle 80% of its filled states, over all its element's atoms, and its marks are the means around their 10% and 90% points. Its count includes its share of the bonds, so a formally empty shell has one too.", "What a shell has below the lowest energy that is counted, as in the 2s bands of N, O and F, is left out, so its count can be short.", "Energies are from the valence-band top, and states are counted down to −12 eV. A shell may have gaps between its marks, so its centre is a mean and needn't be a level. Weight in a distant band can pull a mark far out, and the centre too.", "The shares of the highest filled and the lowest empty state are means over any states that are degenerate with them. Those within 0.3 eV can differ, since a flatter band nearby can outweigh that state.", "The rest of the states lies in shells that aren't named, such as most elements' outer s, or in no orbital, as between the atoms. Most metals' empty p shells aren't projected on, so their neighbours' counts and shares take in part of that weight.", "The d shell of Y is wide enough to take in part of the neighbours' states, so its weight in the filled states can be too high.", "The remaining notes are on the crystal's structure and ground state.", "In a wide-gap oxide of Ti, V, Nb, Ta, Mo or W, the gap in r²SCAN is typically 0 to 15% below the measured edge of absorption, by our tests."], "structure": {"cell": {"a": 7.351, "b": 8.407, "c": 5.659}, "sites": [["Y", "4g", 0.1411, 0.3296, 0], ["Al", "4e", 0, 0, 0.243], ["Ti", "4h", 0.1236, 0.6464, 0.5], ["O", "4f", 0, 0.5, 0.2775], ["O", "4g", 0.1599, 0.0583, 0], ["O", "4h", 0.1496, 0.0723, 0.5], ["O", "8i", 0.1084, 0.7945, 0.2511]], "relaxed_in": "r²SCAN", "starting_structure": "a guess, made by putting other elements into another crystal's structure, and relaxing or resizing it with learned potentials"}, "values": {"filled_shells": {"Y 4d": {"electrons_per_atom": 1.1, "centre_eV": -2.48, "lower_mark_eV": -4.3, "upper_mark_eV": -0.8}, "Al 3p": {"electrons_per_atom": 0.6, "centre_eV": -3.49, "lower_mark_eV": -4.6, "upper_mark_eV": -1.5}, "Ti 3d": {"electrons_per_atom": 2.0, "centre_eV": -3.0, "lower_mark_eV": -4.6, "upper_mark_eV": -1.1}, "O 2p": {"electrons_per_atom": 5.0, "centre_eV": -2.14, "lower_mark_eV": -4.3, "upper_mark_eV": -0.5}}, "shares_within_0.3_eV_of_the_valence_band_top_percent": {"O 2p": 95, "Y 4d": 2, "Ti 3d": 1, "the rest": 2}, "shares_within_0.3_eV_of_the_conduction_band_bottom_percent": {"Ti 3d": 80, "O 2p": 10, "Y 4d": 7, "the rest": 3}, "shares_of_the_highest_filled_state_percent": {"O 2p": 95, "Y 4d": 2, "Ti 3d": 1, "the rest": 2}, "shares_of_the_lowest_empty_state_percent": {"Ti 3d": 75, "Y 4d": 15, "O 2p": 6, "the rest": 3}}, "ground_state": {"method": "r²SCAN", "program": "our DFT code", "energy_above_hull_meV_per_atom": 0, "magnetic_order": "none"}, "run_times": {"this_property": ["Our DFT code, r²SCAN single point with density of states (32 atoms, 60 k-points, 560-point k-mesh for the density of states): 41 s on 16 vCPUs (AMD EPYC)."]}}